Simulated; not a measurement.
{"subject": "a clean grain boundary", "material": "Si (diamond)", "boundary": "Σ25 (534)[11-2] symmetric tilt boundary", "method": "Plane-wave PAW DFT in our DFT code, at 0 K, without vibrations or spin–orbit coupling. The cell is a periodic bicrystal of 158 atoms, with two equivalent boundaries about 15 Å apart. r²SCAN relaxed its atoms (to 0.01 eV/Å, from a shaken start in place of the program's test for saddles) and its third vector, with the other two held at r²SCAN's bulk lattice. The boundary's energy is the bicrystal's excess over the perfect crystal, on the same k-points in the plane. The work of separation is the energy to part one boundary into two faces in the same repeat, so it has no plastic work and no larger reconstruction. The faces are as the cut leaves them, and may keep part of the boundary. They may also be rough, or rebuild within that repeat as they relax. r²SCAN relaxed the faces on a coarser mesh, and their energy is on the bicrystal's. The values in HSE06 and PBEsol are single points on r²SCAN's structures, scaled evenly to each method's own bulk volume. The bicrystal's mesh has 5 k-points (3 in HSE06), a Gaussian smearing of 0.01 eV is extrapolated to none, and the smooth cutoff's middle is 450 eV in r²SCAN, 300 eV in HSE06 and 450 eV in PBEsol. The search for lower electronic states was on for these energies.", "search": "Potentials only proposed the structures. 6,313 trials, many with annealing, varied the grains' slide and the boundary's number of atoms, in one coincidence cell alone. Most ran on Tersoff's and Kumagai's potentials for silicon, scaled to this lattice, and the learned potential PET-MAD ranked the best. The first two searches, which were independent, ended on the same energy. r²SCAN relaxed 4 candidates, and this is the lowest that ended soundly, or the simplest within 0.003 J/m² plus 0.7% of it. The cut is the weakest that the potential found in 415 trials. It tried flat and wavy cuts, and others from annealing which side each atom goes to, on a fitted count of broken bonds.", "lab_check": "Our energies of semiconductors' boundaries have no lab check, as we found no usable measurement in Si or Ge.", "our_tests": "These are of samples from all our crystals. Of 62 boundaries searched again, about three times as long and from other seeds, 4 fell by 3 to 5% in energy and no other by over 1%. In 30, grains 1.7 times as thick changed the energy by 1.3% on average (at most 6.5%), and the excess volume by 0.03 Å (10% of its mean). Relaxing 13 again, with no symmetry and the program's own tolerances and test for saddles, left 12 within 0.5%, while one grain of the other transformed. On six, VASP's r²SCAN was within 3% of our DFT code's in the work of separation, and in the energy within 4%, or 0.003 J/m² for a twin of 0.02.", "doubts": ["Its work of separation is an upper bound, as a larger repeat or a further search may find a weaker cut."], "geometry": {"relation": "The upper grain is the lower one turned by 180° about the boundary's normal.", "disorientation_deg": 51.7, "lower_grain's_directions": {"x": "[11-2]", "y": "[-571]"}, "r²SCAN_lattice_constants_A": [5.444, 5.444, 5.444], "in_series": ["symmetric tilt about [11-2], at 156.9° (the tilt angle, which is 0° on (1-10))"]}, "boundary_energy_J_m2": {"r²SCAN": 0.846, "HSE06": 0.841, "PBEsol": 0.738}, "work_of_separation_J_m2": {"r²SCAN": 2.36, "HSE06": 2.4, "PBEsol": 2.25}, "agreement": "The methods agree on the sign of the boundary's energy, and span 13% of r²SCAN's value. The methods agree on the sign of the work of separation, and span 6% of r²SCAN's value.", "r²SCAN_plain_faces": {"about": "r²SCAN relaxed the perfect crystal's slab, 14 Å thick or more and in its smallest repeat, at the flat cut on this plane that the potential found weakest. Where the grains' planes differ, it's the mean of their two slabs. The work to those faces is the work of that cleaving less the boundary's energy.", "work_of_cleaving_the_perfect_crystal_J_m2": 3.24, "work_of_separation_to_those_faces_J_m2": 2.4}, "r²SCAN_form": {"about": "A bond joins atoms within 2.95 Å. An atom is disturbed if its nearest shells, of twelve or more atoms, lie, as a root mean square, over a tenth of the shortest bond from their places in either grain. A hole's radius is the distance from its middle to the nearest nucleus. Counts are for one boundary.", "excess_volume_A3_per_A2": 0.11, "repeat_in_coincidence_cells": 1, "repeat's_area_A2": 104.8, "the_boundary's_plane_is": "no mirror or glide plane", "disturbed_atoms_per_nm2": 40.1, "net_bonds_missing_per_nm2": 0.0, "bonds_cut_in_separation_per_nm2": 13.4, "shortest_distances_A": {"bicrystal": {"Si–Si": 2.27}, "bulk": {"Si–Si": 2.36}}, "roomiest_hole's_radius_A": {"bicrystal": 2.76, "bulk": 2.36}}, "r²SCAN_sites": {"about": "The 12 most disturbed of the boundary's unlike sites, and then the bulk's.", "columns": ["element", "height_over_the_boundary_A", "in_each_repeat", "bonds", "shortest_bond_A", "mean_bond_A", "voronoi_volume_A3"], "rows": [["Si", -0.82, 1, 4, 2.27, 2.33, 22.4], ["Si", -0.34, 1, 4, 2.37, 2.39, 24.7], ["Si", -0.29, 1, 4, 2.31, 2.34, 22.6], ["Si", 0.7, 1, 4, 2.27, 2.32, 20.2], ["Si", -0.21, 1, 4, 2.33, 2.34, 20.4], ["Si", 0.95, 1, 4, 2.33, 2.35, 20.1], ["Si", -1.27, 1, 4, 2.27, 2.3, 18.6], ["Si", 0.97, 1, 4, 2.28, 2.32, 19.1], ["Si", -1.08, 1, 4, 2.33, 2.35, 22.0], ["Si", -1.5, 1, 4, 2.38, 2.44, 22.6], ["Si", -1.34, 1, 4, 2.31, 2.33, 19.3], ["Si", 1.07, 1, 4, 2.36, 2.44, 22.4], ["Si", "bulk", null, 4, 2.36, 2.36, 20.2]]}, "band_edges_eV": {"about": "The bicrystal's levels are of its sampled k-points alone, which can miss their extremes by tenths of an eV, and a level within about 0.05 eV of an edge can't be told from it. The grains' edges are the perfect crystal's, aligned by the potentials at the atoms in their middles, and where the grains differ, the edge nearer to midgap is taken, and their offset alone narrows the cell's gap. A level beyond its edge, or a gap wider than the crystal's, comes from that sampling or the thin grains, and means only that no level was found in the gap there.", "r²SCAN": {"gap": 0.98, "the_perfect_crystal's_gap": 0.8, "highest_filled_level_over_the_valence_edge": 0.02, "lowest_empty_level_over_the_conduction_edge": 0.2}, "HSE06": {"gap": 1.37, "the_perfect_crystal's_gap": 1.14, "highest_filled_level_over_the_valence_edge": 0.03, "lowest_empty_level_over_the_conduction_edge": 0.26}, "PBEsol": {"gap": 0.7, "the_perfect_crystal's_gap": 0.5, "highest_filled_level_over_the_valence_edge": 0.0, "lowest_empty_level_over_the_conduction_edge": 0.21}}, "r²SCAN_other_forms": [{"repeat_in_coincidence_cells": 1, "boundary_energy_J_m2": 0.846, "excess_volume_A3_per_A2": 0.14}, {"repeat_in_coincidence_cells": 1, "boundary_energy_J_m2": 0.861, "excess_volume_A3_per_A2": 0.07}], "r²SCAN_structure": {"about": "The relaxed bicrystal, in Cartesian Å. One boundary lies at z = 15.32, and the other at about 0.", "cell": [[6.668, 0.0, 0.0], [2.223, 15.716, 0.0], [0.0, 0.0, 30.638]], "atoms": ["Si 2.49 12.61 0.70", "Si 7.06 11.55 0.95", "Si 4.09 7.34 0.95", "Si 7.53 9.24 0.97", "Si 7.34 5.50 1.00", "Si 3.96 3.58 1.07", "Si 3.12 9.34 1.46", "Si 6.28 7.45 1.74", "Si 2.89 5.55 1.82", "Si 0.63 1.63 1.82", "Si 6.28 15.49 2.02", "Si 6.17 3.71 2.04", "Si 2.93 1.84 2.36", "Si 2.93 13.58 2.78", "Si 8.43 15.63 3.02", "Si 6.30 11.83 3.13", "Si 5.17 13.85 3.38", "Si 2.98 9.92 3.67", "Si 6.25 7.94 3.99", "Si 1.82 11.94 4.03", "Si 2.89 6.04 4.15", "Si 5.23 10.05 4.28", "Si 6.19 4.17 4.42", "Si 1.83 8.11 4.64", "Si 2.91 2.30 4.76", "Si 5.09 6.18 5.00", "Si 1.74 4.31 5.24", "Si 6.22 0.40 5.34", "Si 5.10 2.46 5.66", "Si 5.15 14.29 5.71", "Si 1.81 0.62 6.01", "Si 1.82 12.40 6.29", "Si 5.22 10.52 6.56", "Si 7.34 14.43 6.57", "Si 4.08 12.55 6.93", "Si 1.82 8.60 6.93", "Si 5.09 6.67 7.29", "Si 7.40 10.65 7.40", "Si 1.74 4.79 7.57", "Si 4.06 8.78 7.64", "Si 7.33 6.86 8.00", "Si 5.11 2.92 8.01", "Si 1.82 1.06 8.34", "Si 3.94 4.94 8.40", "Si 0.68 3.07 8.79", "Si 7.33 14.88 8.89", "Si 4.00 1.21 9.23", "Si 4.07 12.99 9.24", "Si 2.95 15.03 9.47", "Si 7.39 11.14 9.70", "Si 4.05 9.27 9.92", "Si 6.24 13.16 10.12", "Si 7.31 7.36 10.29", "Si 2.95 11.29 10.47", "Si 3.93 5.41 10.70", "Si 6.23 9.43 10.79", "Si 2.89 7.53 10.97", "Si 0.71 3.54 11.12", "Si 6.18 5.56 11.30", "Si 4.02 1.64 11.58", "Si 2.97 15.48 11.74", "Si 2.92 3.68 11.98", "Si 6.29 1.76 12.22", "Si 6.22 13.62 12.48", "Si 5.10 15.65 12.78", "Si 2.95 11.81 12.82", "Si 8.50 13.85 12.99", "Si 6.21 9.98 13.11", "Si 2.90 8.19 13.19", "Si 6.24 6.13 13.50", "Si 5.10 11.98 13.82", "Si 1.74 10.11 13.91", "Si 5.09 8.16 13.98", "Si 1.80 6.41 14.05", "Si 3.01 4.43 14.24", "Si 6.69 1.44 14.50", "Si 2.04 0.31 14.98", "Si 2.16 14.89 15.03", "Si 5.15 4.84 15.11", "Si 6.40 3.11 16.02", "Si 1.83 4.17 16.27", "Si 4.80 8.37 16.27", "Si 1.36 6.48 16.29", "Si 1.55 10.21 16.32", "Si 4.93 12.14 16.39", "Si 5.77 6.38 16.78", "Si 2.61 8.26 17.06", "Si 6.00 10.17 17.13", "Si 8.26 14.09 17.14", "Si 2.61 0.22 17.34", "Si 2.72 12.01 17.35", "Si 5.97 13.88 17.68", "Si 5.96 2.14 18.10", "Si 0.46 0.08 18.34", "Si 2.59 3.88 18.45", "Si 3.72 1.87 18.70", "Si 5.91 5.79 18.99", "Si 2.64 7.77 19.31", "Si 7.07 3.78 19.34", "Si 6.01 9.67 19.47", "Si 3.66 5.66 19.60", "Si 2.71 11.55 19.74", "Si 7.06 7.61 19.96", "Si 5.98 13.41 20.07", "Si 3.81 9.53 20.31", "Si 7.15 11.41 20.56", "Si 2.67 15.31 20.66", "Si 3.79 13.26 20.97", "Si 3.74 1.42 21.03", "Si 7.08 15.10 21.33", "Si 7.07 3.32 21.61", "Si 3.68 5.20 21.88", "Si 1.55 1.29 21.89", "Si 4.81 3.17 22.24", "Si 7.07 7.12 22.25", "Si 3.80 9.04 22.61", "Si 1.49 5.07 22.72", "Si 7.15 10.93 22.89", "Si 4.83 6.94 22.96", "Si 1.56 8.86 23.32", "Si 3.78 12.80 23.33", "Si 7.07 14.65 23.66", "Si 4.95 10.78 23.72", "Si 8.21 12.65 24.11", "Si 1.56 0.84 24.21", "Si 4.89 14.51 24.55", "Si 4.82 2.73 24.56", "Si 5.94 0.69 24.79", "Si 1.50 4.58 25.02", "Si 4.84 6.45 25.24", "Si 2.65 2.56 25.44", "Si 1.58 8.36 25.61", "Si 5.94 4.43 25.79", "Si 4.96 10.30 26.02", "Si 2.66 6.29 26.11", "Si 6.01 8.18 26.29", "Si 8.18 12.18 26.44", "Si 2.71 10.16 26.62", "Si 4.87 14.08 26.90", "Si 5.92 0.23 27.06", "Si 5.97 12.04 27.30", "Si 2.60 13.96 27.54", "Si 2.67 2.09 27.80", "Si 3.79 0.06 28.10", "Si 5.94 3.91 28.14", "Si 0.39 1.87 28.31", "Si 2.68 5.73 28.43", "Si 5.99 7.52 28.50", "Si 2.65 9.58 28.82", "Si 3.79 3.74 29.14", "Si 7.15 5.61 29.23", "Si 3.80 7.56 29.29", "Si 7.09 9.31 29.37", "Si 5.88 11.29 29.56", "Si 2.20 14.27 29.82", "Si 6.85 15.40 30.30", "Si 6.73 0.83 30.34", "Si 3.74 10.87 30.43"]}, "notes_on_the_results": {"doubts": ["In r²SCAN, HSE06 and PBEsol the cleaved cell is spin-polarised."]}, "run_times": ["search for the boundary's low forms, on Tersoff's potential for silicon (in LAMMPS) and the learned potential PET-MAD, 2 runs: 1,702 to 2,105 s each on 16 vCPUs (AMD EPYC, Intel Xeon).", "search for the boundary's low forms, on Kumagai's potential for silicon (in LAMMPS) and the learned potential PET-MAD, 2 runs: 1,598 to 2,160 s each on 16 vCPUs (AMD EPYC).", "r²SCAN relaxation of the bulk, in our DFT code (2 atoms): 4 s on 16 vCPUs (AMD EPYC).", "r²SCAN relaxation of one form of the boundary, with single points of it and of the perfect crystal, in our DFT code, 4 runs (152 to 158 atoms): 159 to 354 s each on 16 vCPUs (AMD EPYC, Intel Xeon).", "r²SCAN single points of the bicrystal and the perfect crystal, in our DFT code, 3 runs (152 to 158 atoms): 140 to 514 s each on 16 vCPUs (AMD EPYC).", "search for the weakest cut, on the learned potential PET-MAD (158 atoms): 187 s on 16 vCPUs (AMD EPYC).", "r²SCAN relaxation and single point of the cleaved cell, in our DFT code, 2 runs (158 atoms): 525 to 2,199 s each on 32 vCPUs (AMD EPYC 9755).", "search for the weakest cut, by annealing on broken bonds and then on the learned potential PET-MAD (158 atoms): 437 s on 16 vCPUs (AMD EPYC).", "r²SCAN relaxation and single point of the cleaved cell, in our DFT code (158 atoms): 67 s on one H100.", "HSE06 relaxation of the bulk, in our DFT code (2 atoms): 17 s on 16 vCPUs (AMD EPYC).", "HSE06 single points of the bicrystal and the perfect crystal, in our DFT code (158 atoms): 36 s on one H100.", "HSE06 single point of the cleaved cell, in our DFT code (158 atoms): 41 s on one H100.", "PBEsol relaxation of the bulk, in our DFT code (2 atoms): 4 s on 16 vCPUs (AMD EPYC).", "PBEsol single points of the bicrystal and the perfect crystal, in our DFT code (158 atoms): 264 s on 16 vCPUs (Intel Xeon).", "PBEsol single point of the cleaved cell, in our DFT code (158 atoms): 27 s on one H100.", "search for the perfect crystal's weakest flat cut, on the learned potential PET-MAD (74 atoms): 56 s on 8 vCPUs (AMD EPYC).", "r²SCAN relaxation and single point of the cleaved cell, in our DFT code (74 atoms): 996 s on 16 vCPUs (Intel Xeon)."]}